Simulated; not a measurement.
{"formula": "Ti6FeS2", "space_group": "P-62m", "property": "Bader charges", "method": {"name": "r²SCAN, with Bader's analysis of the density", "program": "our DFT code", "known_error": "In our tests on over 100 crystals, our DFT code's and VASP's mean charges of an element differed by 0.01 e in the median, and by about 0.3 e at most, in perchlorates, where our DFT code's match a calculation with all the electrons."}, "notes": ["A Bader charge is not an oxidation state: in a salt it's usually smaller, and in an alloy it also counts how the atoms share the space.", "Our own script averages the atoms' charges, and gives any maximum of the density on a bond between two like atoms of a non-metal or metalloid to those atoms.", "Electrons between the atoms, as in an electride, count as an atom's unless the density has a maximum there.", "The remaining notes are on the crystal's structure and ground state.", "r²SCAN can give a metal moments that are too large, or that the real one lacks, and can choose the wrong order."], "values": {"mean_charges_e": {"Ti": 0.96, "Fe": -2.22, "S": -1.76}, "mean_basin_volumes_Å3": {"Ti": 11.7, "Fe": 20.0, "S": 19.8}}, "structure": {"cell": {"a": 6.768, "c": 3.273}, "sites": [["Ti", "3f", 0.4178, 0, 0], ["Ti", "3g", 0.7446, 0, 0.5], ["Fe", "1a", 0, 0, 0], ["S", "2d", "1/3", "2/3", 0.5]], "relaxed_in": "r²SCAN", "starting_structure": "a guess, made by putting other elements into a known structure and scaling its cell"}, "ground_state": {"method": "r²SCAN", "program": "our DFT code", "energy_above_hull_meV_per_atom": 83, "magnetic_order": "ferromagnetic"}, "run_times": {"this_property": ["Our DFT code, r²SCAN single point with Bader charges (9 atoms, 960 k-points, spin-polarised): 2.7 min on 4 vCPUs (AMD EPYC)."]}}